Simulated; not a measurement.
{"property": "segregation of a dopant, solute or vacancy to a planar fault", "host": "Nb", "host_structure": "bcc", "fault": "coherent twin boundary on (1 1 2)", "guest": "Bi on a site of Nb", "series": ["Guests on sites of Nb at the coherent twin boundary on (1 1 2) in bcc Nb"], "definition": "A segregation energy is that of the cell with the guest at a site, less that with it at the reference, 8.8 Å from the fault's middle. A negative one means that the fault binds the guest. The crystal is mirrored across the boundary. As the clean fault relaxed, its two sides moved 0.5 Å sideways from the ideal structure's.", "method": "r²SCAN, with plane waves and PAW, in a fixed periodic cell of 156 sites, in which the faults lie 18 Å apart and the guest 9.3 Å from its images. The learned potential PET-MAD, which knows no charge, relaxed 15 starts, with the guest or its neighbours pushed off each site. r²SCAN relaxed every atom, from each ideal site, keeping each start's symmetry, with each grain's centre held sideways. The plane waves faded out smoothly about a cutoff of 330 eV, with Gaussian smearing of 0.2 eV, and energies are taken to zero width. It was relaxed on 4×4×1 k-points, and its energy is on 7×6×2 (generalised). The DFT code's search for lower electronic states ran on each final structure, on the coarser mesh, and included magnetic ones. PBEsol and RPBE repeated the main sites as single points on r²SCAN's structures, at 300 and 300 eV. The structures were scaled by 0.991 for PBEsol and 1.008 for RPBE, which brings the pure host to that functional's own volume. There is no spin–orbit coupling, and no vibration or temperature. Neighbours are listed out to 3.49 Å, or to 1.22 times the nearest one's distance if that is more.", "known_errors": "These segregation energies haven't been checked against measurements. Wider or longer cells, or denser k-meshes, moved the energies of ten substitutional solutes in nonmagnetic elemental metals by 0.005 eV (5%) on average, and at most by 0.02. Larger cells weren't tried in compounds. A search with three times the starts and no symmetry changed one of 13 cases drawn at random, none of them an interstitial, by over 0.01 eV. That was Ni in TiN, by 0.06, which can leave its site in several directions. A metal's expansion is an estimate, corrected by the finer mesh's stress and a guessed stiffness, and can differ by 0.05 Å from its relaxed structure's.", "doubts": ["Some of these results are doubtful; see the notes after them."], "segregation_energy_on_the_site_nearest_the_fault's_middle_eV": {"r2SCAN": -0.016, "PBEsol": -0.049, "RPBE": -0.047}, "agreement": "The methods agree on the sign. They span 0.033, or 88% of their mean size.", "sites": [{"height_ang": -0.68, "segregation_energy_eV": {"r2SCAN": -0.016, "PBEsol": -0.049, "RPBE": -0.047}, "r2SCAN": {"without_the_guest": {"neighbours_ang": "1 Nb at 2.805, 2 Nb at 2.842, 2 Nb at 2.861, 1 Nb at 2.908, 4 Nb at 3.060, 1 Nb at 3.242, 2 Nb at 3.380", "bader_charge_e": 0.01}, "neighbours_ang": "3 Nb at 2.926, 1 Nb at 2.942, 1 Nb at 2.960, 1 Nb at 2.989, 2 Nb at 3.081, 2 Nb at 3.122, 1 Nb at 3.232, 2 Nb at 3.355", "move_off_the_site_ang": 0.07, "bader_charge_e": -0.93, "segregation_on_the_coarser_mesh_eV": 0.006}}, {"height_ang": -2.06, "segregation_energy_eV": {"r2SCAN": 0.133, "PBEsol": 0.111, "RPBE": 0.089}, "r2SCAN": {"without_the_guest": {"neighbours_ang": "1 Nb at 2.805, 1 Nb at 2.829, 4 Nb at 2.844, 2 Nb at 2.861, 1 Nb at 3.287, 2 Nb at 3.299, 2 Nb at 3.380", "bader_charge_e": -0.03}, "neighbours_ang": "3 Nb at 2.924, 1 Nb at 2.944, 1 Nb at 2.949, 3 Nb at 2.961, 1 Nb at 3.195, 2 Nb at 3.275, 2 Nb at 3.426", "move_off_the_site_ang": 0.11, "bader_charge_e": -0.95, "segregation_on_the_coarser_mesh_eV": 0.132}}, {"height_ang": -3.38, "segregation_energy_eV": {"r2SCAN": 0.172}, "r2SCAN": {"without_the_guest": {"neighbours_ang": "2 Nb at 2.846, 1 Nb at 2.851, 2 Nb at 2.861, 2 Nb at 2.866, 1 Nb at 2.908, 1 Nb at 3.242, 2 Nb at 3.289, 2 Nb at 3.299, 1 Nb at 3.320", "bader_charge_e": 0.02}, "neighbours_ang": "3 Nb at 2.948, 1 Nb at 2.963, 2 Nb at 2.968, 1 Nb at 2.979, 1 Nb at 3.018, 1 Nb at 3.255, 2 Nb at 3.269, 2 Nb at 3.313, 1 Nb at 3.331", "move_off_the_site_ang": 0.03, "bader_charge_e": -0.92, "segregation_on_the_coarser_mesh_eV": 0.183}}, {"height_ang": -7.44, "segregation_energy_eV": {"r2SCAN": -0.043}, "r2SCAN": {"without_the_guest": {"neighbours_ang": "5 Nb at 2.859, 3 Nb at 2.866, 1 Nb at 3.295, 4 Nb at 3.304, 1 Nb at 3.319", "bader_charge_e": 0.0}, "neighbours_ang": "6 Nb at 2.967, 1 Nb at 2.973, 1 Nb at 2.978, 2 Nb at 3.301, 3 Nb at 3.310, 1 Nb at 3.327", "move_off_the_site_ang": 0.0, "bader_charge_e": -0.93, "segregation_on_the_coarser_mesh_eV": -0.063}}, {"height_ang": -8.78, "role": "the reference", "stands_at_eV": 0.0, "r2SCAN": {"without_the_guest": {"neighbours_ang": "8 Nb at 2.861, 6 Nb at 3.305", "bader_charge_e": 0.0}, "neighbours_ang": "6 Nb at 2.967, 2 Nb at 2.975, 6 Nb at 3.308", "move_off_the_site_ang": 0.0, "bader_charge_e": -0.93}}], "relaxation_volume_at_the_reference_from_the_cell's_pressure_r2SCAN_ang3": 6.1, "clean_fault_r2SCAN": {"energy_mJ_per_m2": 239, "expansion_along_the_normal_ang": 0.03, "volume_for_each_site_ang3": 18.06}, "perfect_crystal_r2SCAN": {"space_group": "Im-3m (229)", "unstrained_cell_to_which_the_indices_refer": {"a_ang": 3.304, "b_ang": 3.304, "c_ang": 3.304, "alpha": 90.0, "beta": 90.0, "gamma": 90.0}, "bulk_modulus_at_fixed_shape_and_sites_GPa": 174}, "structures_r2SCAN": {"about": "The atoms are those nearest the guest, in Å from it, with z along the fault's normal.", "cell_ang": [[0.0, -9.344, 0.0], [8.583, 4.672, 0.0], [0.0, 0.0, 35.13]], "at_a_height_of_-0.68_ang": ["Bi 0.000 0.000 0.000", "Nb -0.533 0.000 2.876", "Nb 0.916 -2.404 -1.397", "Nb 0.916 2.404 -1.397", "Nb -2.942 0.000 0.041", "Nb -1.071 0.000 -2.759", "Nb 2.988 0.000 0.095", "Nb -1.406 2.328 1.448", "Nb -1.406 -2.328 1.448", "Nb 1.527 -2.321 1.424", "Nb 1.527 2.321 1.424", "Nb 1.838 0.000 -2.658", "Nb -1.983 2.350 -1.342", "Nb -1.983 -2.350 -1.342", "Nb 2.383 0.000 2.870", "Nb -3.406 0.000 2.830", "Nb 3.752 -2.339 -1.320", "Nb 3.752 2.339 -1.320", "Nb -0.067 -2.348 -4.036", "Nb -0.067 2.348 -4.036", "Nb 0.073 4.672 0.045", "Nb -3.885 0.000 -2.676", "Nb 0.408 -2.324 4.145", "Nb 0.408 2.324 4.145", "Nb -4.235 2.332 1.438", "Nb -4.235 -2.332 1.438"], "at_the_reference": ["Bi 0.000 0.000 0.000", "Nb 0.984 -2.419 -1.406", "Nb -0.984 2.419 1.406", "Nb 0.984 2.419 -1.406", "Nb -0.984 -2.419 1.406", "Nb 2.969 0.000 -0.006", "Nb -2.969 0.000 0.006", "Nb 0.986 0.000 2.807", "Nb -0.986 0.000 -2.807", "Nb 1.915 -2.334 1.354", "Nb 1.903 0.000 -2.706", "Nb -1.915 2.334 -1.354", "Nb 1.915 2.334 1.354", "Nb -1.903 0.000 2.706", "Nb -1.915 -2.334 -1.354", "Nb 0.000 4.672 0.000", "Nb 3.818 0.000 2.716", "Nb -3.818 0.000 -2.716", "Nb -3.831 2.340 1.351", "Nb 3.831 -2.340 -1.351", "Nb -3.831 -2.340 1.351", "Nb 3.831 2.340 -1.351", "Nb 0.012 -2.340 4.082", "Nb -0.012 -2.340 -4.082", "Nb 0.012 2.340 4.082", "Nb -0.012 2.340 -4.082"]}, "notes_on_the_results": {"doubts": ["The two farthest sites differ by 0.043 eV, or 25% of the largest energy near the fault, so the reference is that uncertain."]}, "run_times": ["r²SCAN relaxation of the perfect crystal, in the DFT code (1 atoms): 10 s on 8 vCPUs (AMD EPYC).", "a search of a boundary's structures on the learned potential PET-MAD (26 atoms): 52 s on 16 vCPUs (AMD EPYC).", "r²SCAN relaxation of a fault, with single points of it and of the perfect crystal, in the DFT code (26 atoms): 2,596 s on 16 vCPUs (Intel Xeon).", "a search of a guest's sites and forms on the learned potential PET-MAD (156 atoms): 59 s on 16 vCPUs (AMD EPYC).", "r²SCAN runs of the wide cell without a guest, in the DFT code, 2 runs (156 atoms): 190 to 1,792 s each on 16 vCPUs (AMD EPYC 9755, Intel Xeon).", "r²SCAN relaxation and single point of a guest at one site, in the DFT code, 5 runs (156 atoms): 1,320 to 3,269 s each on 32 vCPUs (AMD EPYC, AMD EPYC 9755, Intel Xeon).", "PBEsol search for the perfect crystal's volume, in the DFT code (1 atoms): 4 s on 8 vCPUs (AMD EPYC).", "PBEsol single points on r²SCAN's structures, in the DFT code, 3 runs (156 atoms): 792 to 1,450 s each on 16 vCPUs (Intel Xeon, Intel Xeon 6975P-C).", "RPBE search for the perfect crystal's volume, in the DFT code (1 atoms): 4 s on 8 vCPUs (AMD EPYC).", "RPBE single points on r²SCAN's structures, in the DFT code, 3 runs (156 atoms): 1,005 to 2,752 s each on 16 vCPUs (AMD EPYC 9755, Intel Xeon)."]}